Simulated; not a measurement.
{"formula": "YSiO", "space_group": "R-3m", "property": "phonon spectrum", "method": {"name": "harmonic phonons by finite displacements in r²SCAN", "program": "The DFT code for the forces and phonopy 4.13 for the interpolation, with our own scripts for the force constants and sums", "known_error": "In our tests of r²SCAN on insulators without moments, the highest optical frequency at Γ, without any longitudinal shift, was typically 1.3% from the measured one (91 crystals) and the entropy at 298 K 1.2% (62), with nine in ten within about 6 and 4%, but one soft polar mode was 30% too low."}, "notes": ["The force constants are from frozen waves at 8 distinct wavevectors, on a superlattice that is at least 15 Å across.", "The LO–TO splitting is from Born charges and ε∞ found by perturbation theory with r²SCAN.", "The optical frequencies at Γ are without the shift of the longitudinal modes.", "The sums over the modes are given whether or not the crystal survives to each temperature, and leave out anharmonicity and thermal expansion.", "An instability between the calculated wavevectors could be missed, as could a weak one to a uniform strain.", "The Debye temperature is that of a Debye spectrum with the same mean frequency, and can lie far from the usual one, which rests on the sound waves.", "The dispersion's lines are in the reciprocal axes of the conventional cell, and run from Γ up to the wave that doubles the primitive cell. A point with * is interpolated, which is least sure for the lowest branches, and can make a real mode imaginary. At ζ = 0 the longitudinal modes have their shift for that direction.", "Wavevectors q are in the reciprocal axes of the conventional cell."], "structure": {"cell": {"a": 3.783, "c": 25.007}, "sites": [["Y", "6c", 0, 0, 0.2239], ["Si", "6c", 0, 0, 0.3528], ["O", "6c", 0, 0, 0.1315]], "relaxed_in": "r²SCAN", "starting_structure": "a guess, made by putting other elements into another crystal's structure, and relaxing or resizing it with learned potentials"}, "values": {"has_imaginary_modes": false, "highest_frequency_cm-1": 540, "optical_frequencies_at_gamma_cm-1": [130, 130, 136, 136, 211, 228, 371, 371, 386, 414, 420, 420, 451, 451, 452], "highest_longitudinal_frequency_at_gamma_cm-1": 539, "frequencies_at_zone_boundary_cm-1": {"q = (0, 0, 3/2)": [64, 64, 99, 99, 112, 147, 147, 156, 268, 371, 371, 414, 424, 424, 449, 449, 452, 540], "q = (0, 1/2, 1)": [110, 135, 158, 161, 162, 202, 216, 243, 267, 322, 339, 340, 395, 414, 421, 439, 485, 512], "q = (1/2, 0, 1/2)": [112, 138, 153, 160, 169, 220, 220, 242, 255, 325, 335, 339, 399, 415, 420, 438, 483, 506]}, "dispersion_cm-1": {"(ζ, 0, 0)": {"ζ = 0": [0, 0, 0, 130, 130, 136, 145, 211, 228, 371, 386, 413, 420, 420, 451, 451, 452, 456], "ζ = 3/8*": [104, 125, 154, 154, 167, 200, 221, 234, 251, 326, 342, 354, 383, 420, 426, 438, 482, 508], "ζ = 3/4": [84, 98, 127, 136, 165, 196, 200, 217, 226, 331, 354, 372, 385, 422, 437, 440, 473, 503], "ζ = 9/8*": [66, 69, 100, 118, 143, 151, 167, 182, 238, 365, 370, 403, 404, 424, 442, 445, 475, 492], "ζ = 3/2": [110, 135, 158, 161, 162, 202, 216, 243, 267, 322, 339, 340, 395, 414, 421, 439, 485, 512]}, "(ζ, ζ, 0)": {"ζ = 0": [0, 0, 0, 130, 130, 136, 145, 211, 228, 371, 386, 413, 420, 420, 451, 451, 452, 456], "ζ = 1/6*": [95, 105, 143, 158, 179, 189, 199, 216, 239, 323, 355, 372, 381, 420, 427, 439, 482, 500], "ζ = 1/4": [125, 140, 151, 180, 203, 209, 225, 234, 236, 312, 338, 340, 376, 399, 421, 448, 496, 497], "ζ = 1/3*": [143, 145, 158, 193, 214, 222, 222, 233, 234, 317, 321, 330, 378, 379, 424, 458, 496, 497], "ζ = 1/2": [110, 135, 158, 161, 162, 202, 216, 243, 267, 322, 339, 340, 395, 414, 421, 439, 485, 512]}, "(0, 0, ζ)": {"ζ = 0": [0, 0, 0, 130, 130, 136, 136, 228, 237, 371, 371, 413, 420, 420, 451, 451, 452, 539], "ζ = 3/8*": [20, 20, 34, 124, 124, 140, 140, 213, 248, 371, 371, 413, 421, 421, 451, 451, 452, 539], "ζ = 3/4*": [40, 40, 67, 115, 115, 144, 144, 192, 259, 371, 371, 414, 422, 422, 450, 450, 452, 540], "ζ = 9/8*": [56, 56, 96, 105, 105, 146, 146, 170, 265, 371, 371, 414, 424, 424, 449, 449, 452, 540], "ζ = 3/2": [64, 64, 99, 99, 112, 147, 147, 156, 268, 371, 371, 414, 424, 424, 449, 449, 452, 540]}}, "density_of_states": {"bin_width_cm-1": 40, "percent_of_modes": [0, 2, 6, 14, 10, 16, 3, 3, 11, 9, 13, 5, 10, 0]}, "mean_frequency_cm-1": 292, "mean_frequency_by_element_cm-1": {"Y": 177, "Si": 304, "O": 394}, "debye_temperature_of_the_mean_frequency_K": 560, "widest_gap_cm-1": 43, "branch_groups": [{"branches": 9, "range_cm-1": [0, 268], "kinetic_energy_percent": {"Y": 63, "Si": 33}}, {"branches": 9, "range_cm-1": [311, 540], "kinetic_energy_percent": {"O": 63, "Si": 34}}], "zero_point_energy_meV_per_atom": 54.3, "vibrational_free_energy_meV_per_atom": {"50 K": 54, "100 K": 53, "200 K": 43, "298 K": 25, "600 K": -70, "1000 K": -253}, "vibrational_entropy_J_per_K_mol_atoms": {"50 K": 1.0, "100 K": 4.9, "200 K": 14.0, "298 K": 21.6, "600 K": 37.4, "1000 K": 49.8}, "isochoric_heat_capacity_J_per_K_mol_atoms": {"50 K": 2.8, "100 K": 9.0, "200 K": 17.3, "298 K": 20.8, "600 K": 23.8, "1000 K": 24.5}, "isochoric_specific_heat_at_298_K_J_per_g_K": 0.469, "mean_on_site_force_constant_N_per_m": {"Y": 193, "Si": 173, "O": 155}, "rms_displacement_along_one_axis_at_298_K_Å": {"Y": 0.067, "Si": 0.074, "O": 0.077}, "rms_displacement_along_one_axis_at_0_K_Å": {"Y": 0.036, "Si": 0.049, "O": 0.055}, "rms_displacement_by_axis_at_298_K_Å": {"Y": {"c": 0.067, "perpendicular to c": 0.068}, "Si": {"c": 0.074, "perpendicular to c": 0.075}, "O": {"c": 0.077, "perpendicular to c": 0.077}}}, "ground_state": {"method": "r²SCAN", "program": "dft", "energy_above_hull_meV_per_atom": 0, "magnetic_order": "none"}, "notes_on_the_results": {"notes": ["The zone's boundary is listed only where a wave doubles the cell. The softest mode there has 87% of its kinetic energy on Y and 13% on O, and moves the atoms mostly perpendicular to c. Y moves furthest.", "The remaining notes are on the crystal's structure and ground state.", "At its size, the gap in r²SCAN is typically 20 to 40% too narrow, by our tests, and can be under half the real one."]}, "run_times": {"this_property": ["r²SCAN single point (6 atoms, 800 k-points): 4 s on 4 vCPUs (AMD EPYC).", "r²SCAN single point, 43 runs: from 8 s (6 atoms, 800 k-points) to 1.7 min (24 atoms, 200 k-points) on 16 vCPUs, summing to 28 min.", "r²SCAN DFPT permittivity and Born charges with their ground state (6 atoms, 256 k-points, 864-point k-mesh for the density and further k-points of its own for the field's response): 15 s on 16 vCPUs (AMD EPYC).", "phonopy, phonon spectrum and thermal properties from given force constants (6 atoms): 3 s on 4 vCPUs (AMD EPYC).", "phonopy, phonon density of states from given force constants (6 atoms): 2 s on 4 vCPUs (AMD EPYC).", "phonopy, phonon dispersion from given force constants (6 atoms): 2 s on 4 vCPUs (AMD EPYC).", "Together these used 7.5 vCPU-hours."]}}